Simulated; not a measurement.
{"title": "Diffusion of Na through ordered TiAlN₂, as an interstitial", "series": ["Guests in ordered TiAlN₂, between the sites", "Na in conducting nitrides, between the sites"], "method": "Plane-wave PAW DFT in our DFT code, in a neutral periodic cell of the ideal crystal, of fixed size, at 0 K, with no zero-point energy or spin–orbit coupling. The learned potential PET-OMat-S 1.0 proposed starting structures, and gives none of the values. r²SCAN relaxed them with quicker settings: a 2×2×2 k-mesh, a smearing of 0.2 eV, coarser grids, larger cores for a host's late metals, and plane waves that fade out around 390 eV. r²SCAN's energies are single points at those structures, on a 6×6×6 mesh (interpolated from a coarser one) with that cutoff at 510 eV and a search for lower electronic and magnetic states, and are extrapolated from a smearing of 0.1 eV to none. PBEsol, RPBE and optB86b-vdW gave single points on the coarse mesh, with spin only where r²SCAN has moments and with those structures stretched to each one's own lattice, and take r²SCAN's correction for the mesh.", "search": "The potential found 17 forms and tried 75 paths between them. r²SCAN then made 23 relaxations, screened the saddles that could matter by single points, and made 13 climbing-image elastic bands, from bent starts. No saddle's vibrations were calculated. The search lets the guest push out a host atom that stays near, but adds no other defect to the ideal crystal. This is diffusion through the perfect lattice, while in a real film grain boundaries are often much faster.", "definitions": "The migration barrier is the highest saddle of the lowest path found on which the guest can travel without end, over the defect's lowest form. The highest saddle over the guest's own element is the solution energy plus the barrier. The guest comes from body-centred cubic Na. A relaxation volume is by how much the defect would swell the crystal at a fixed shape (which the bulk modulus also assumes), and directions are on the conventional cell's three axes.", "known_errors": "Interstitials' barriers in compounds haven't been checked against measurements. In tests, a final mesh 1.6 times as dense moved 9 barriers by 0.01 eV on average (0.4% of their size, and 0.03 eV at most), and 21 vacancies' formation energies by 0.03 eV on average (1.4% of their size, and 0.13 eV at most). Cells of twice the size moved 14 barriers by 0.09 eV on average (3.0% of their size, and 0.39 eV at most), and 12 vacancies' formation energies by 0.07 eV on average (2.3% of their size, and 0.29 eV at most). VASP in our DFT code's place moved 7 barriers by 0.01 eV on average (0.3% of their size, and 0.02 eV at most), and 4 vacancies' formation energies by 0.01 eV on average (0.3% of their size, and 0.02 eV at most). The search can miss a lower path or form. Of 53 routes that a test searched again, twice as hard and with other potentials, 4 ended with a saddle or a resting form over 0.1 eV lower, and 2 with one that much higher, by up to 23% of the barrier. ", "doubts": ["Some of these results are doubtful; see the notes after them."], "host": {"name": "ordered TiAlN₂", "structure": "rock salt with its two metals in the γ-LiFeO₂ order, as a model of the random alloy", "space_group": "I4_1/amd (141)", "r²SCAN lattice constants, Å": [4.155, 4.155, 8.316], "r²SCAN bulk modulus, GPa": 278, "supercell": "128 sites, at least 11.75 Å from their images", "formation energy, eV per atom": {"r²SCAN": -1.56, "PBEsol": -1.51, "RPBE": -1.14, "optB86b-vdW": -1.54}, "r²SCAN mean Bader charges, e": {"Ti": 1.85, "Al": 2.54, "N": -2.19}}, "values": {"migration barrier, eV": {"r²SCAN": 1.26, "PBEsol": 1.12, "RPBE": 1.27, "optB86b-vdW": 1.19}, "solution energy, eV": {"r²SCAN": 9.32, "PBEsol": 9.41, "RPBE": 8.98, "optB86b-vdW": 9.11}, "highest saddle over the guest's own element, eV": {"r²SCAN": 10.57, "PBEsol": 10.53, "RPBE": 10.26, "optB86b-vdW": 10.3}, "directions": "That barrier is for travel along [0 0 1] or any equivalent.", "migration barrier in all three dimensions, eV": {"r²SCAN": 1.39, "PBEsol": 1.32, "RPBE": 1.27, "optB86b-vdW": 1.31}, "with the guest never resting on a host atom's site": {"lowest such form over the lowest of all, eV": {"r²SCAN": 1.1, "PBEsol": 0.94, "RPBE": 1.11, "optB86b-vdW": 1.0}, "migration barrier from that form, eV": {"r²SCAN": 0.16, "PBEsol": 0.18, "RPBE": 0.16, "optB86b-vdW": 0.18}}, "agreement": "r²SCAN, PBEsol, RPBE and optB86b-vdW put the migration barrier from 1.12 to 1.27 eV, a spread of 12% of r²SCAN's value."}, "rates": {"about": "Each is log₁₀ of a rate in s⁻¹, as ν exp(−E/kT) with that functional's energy. ν is 2.7 THz, the frequency in a sine-shaped well of the limiting hop's r²SCAN height, length and mass. That leaves out the entropy and the number of equivalent hops, which can add two or more decades, and an error of 0.1 eV is 0.75 decades at 400 °C.", "one interstitial's passages over the highest saddle": {"100 °C": {"r²SCAN": -4.5, "PBEsol": -2.7, "RPBE": -4.8, "optB86b-vdW": -3.6}, "400 °C": {"r²SCAN": 3.0, "PBEsol": 4.0, "RPBE": 2.9, "optB86b-vdW": 3.5}, "800 °C": {"r²SCAN": 6.5, "PBEsol": 7.2, "RPBE": 6.4, "optB86b-vdW": 6.9}}}, "the lowest form, in r²SCAN": {"form": "The guest is on a site of Al, 0.38 Å from its centre. An atom of Al (2.1 Å from the guest) lies off the sites, 1.79 Å from an atom of N.", "guest's nearest atoms' distances, Å": {"N": [2.03, 2.06, 2.08, 2.33, 2.41, 2.47], "Al": [2.07], "Ti": [2.63]}, "guest's Bader charge, e": 0.78, "guest's Bader volume, Å³": 5.4, "guest's moment, μB": 0.0, "relaxation volume, Å³": 21.4, "atoms around the guest (x y z from it, Å)": "N -0.23 -0.25 -2.00; N 2.05 -0.25 0.09; Al -1.21 -1.19 1.19; N -0.23 2.04 0.30; N -0.27 -0.16 2.30; N -2.39 -0.30 0.12; N -0.25 -2.44 0.33; Ti 1.86 1.84 0.20; Ti -0.22 1.86 -1.91; Al 1.87 -0.24 -1.90; Ti 1.88 -0.23 2.24; Al -0.21 1.86 2.26; Ti -2.27 1.89 0.19; Al -2.27 -0.24 -1.89; Ti 1.91 -2.28 0.18; Ti -0.21 -2.30 -1.92; N 1.85 1.83 -1.98"}, "the highest saddle, in r²SCAN": {"on a hop in which": "the guest moves 2.14 Å", "guest's nearest atoms' distances, Å": {"N": [1.95, 1.95, 2.0, 2.01], "Ti": [2.14, 2.15], "Al": [2.2, 2.21]}, "guest's Bader charge, e": 0.71, "guest's Bader volume, Å³": 4.9, "guest's moment, μB": 0.0, "relaxation volume, Å³": 19.9, "atoms around the guest (x y z from it, Å)": "N -1.09 1.31 -0.94; N -1.08 -1.30 0.97; N 1.20 -1.09 -1.17; N 1.19 1.10 1.20; Ti 1.24 1.24 -1.23; Ti 1.24 -1.22 1.26; Al -1.26 -1.41 -1.12; Al -1.25 1.41 1.15; N -1.02 -1.05 -2.97; N -1.02 1.06 3.01; Ti -1.01 1.06 -3.06; Ti -1.01 -1.05 3.09; Al 1.08 -1.06 -3.09; Ti -3.10 1.08 -1.03; Ti -3.10 -1.06 1.07; Al 1.08 1.07 3.12; Al 3.15 -1.05 -1.04; N -3.12 -1.06 -1.13; Ti 1.11 -3.14 -1.04; Al 3.15 1.06 1.07; N -3.11 1.07 1.16; N 3.19 1.07 -0.93"}, "path": {"about": "Energies here are r²SCAN's with the quicker settings, over form A, which is the lowest with the final ones. These hops can be repeated without end, and each round advances the guest by 2.08 Å along [0 0 1] on average.", "forms": {"A": {"energy, eV": 0.0, "form": "The guest is on a site of Al, 0.38 Å from its centre. An atom of Al (2.1 Å from the guest) lies off the sites, 1.79 Å from an atom of N."}, "B": {"energy, eV": 1.1, "form": "The guest lies off the sites, 1.11 Å from the nearest. Empty or shared site: Al (1.1 Å from the guest). An atom of Al (1.9 Å from the guest) lies off the sites, 1.78 Å from an atom of N."}}, "hops": [{"from": "A", "to": "B", "in which": "an atom of Al moves 1.12 Å", "top, eV": 1.18}, {"from": "B", "to": "B", "in which": "the guest moves 2.14 Å", "top, eV": 1.25}, {"from": "B", "to": "A", "in which": "an atom of Al moves 1.12 Å", "top, eV": 1.18}]}, "notes_on_the_results": {"doubts": ["With the quicker settings r²SCAN also found a structure 0.57 eV under the lowest interstitial, in which the defect has come apart or disordered the host. It isn't counted."]}, "run_times": ["r²SCAN relaxation of the perfect supercell, in our DFT code (128 atoms): 61 s on 16 vCPUs (AMD EPYC).", "r²SCAN single points at the full cutoff, on the fine mesh with a search for lower electronic states, and on the coarse mesh, in our DFT code, 6 runs (128 to 129 atoms): 890 to 2,280 s each on 16 vCPUs (AMD EPYC, Intel Xeon).", "single points in PBEsol, RPBE, optB86b-vdW, in our DFT code, 2 runs (128 to 129 atoms): 77 to 517 s each on 8 vCPUs (AMD EPYC, AMD EPYC 9755).", "relaxations of a reference crystal or molecule in each functional, in our DFT code, 10 runs (1 to 8 atoms): 6 to 107 s each on 8 vCPUs (AMD EPYC, Intel Xeon).", "a search for forms and paths with the learned potential PET-OMat-S 1.0, which only proposes structures (129 atoms): 3,214 s on 8 vCPUs (AMD EPYC).", "a stretch of the search for the lowest path, which is many r²SCAN relaxations and elastic bands, in our DFT code, 2 runs (129 atoms): 840 to 2,981 s each on 16 vCPUs (AMD EPYC)."]}